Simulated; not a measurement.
{"material": "amorphous Sb₁₇Ge₁₆Se₆₇", "family": "chalcogenide glasses", "design": {"Ge": 16, "As": 0, "Sb": 17, "Si": 0, "Ga": 0, "chalcogens": {"Se": 100}}, "nominal_atomic_percent": {"Sb": 17, "Ge": 16, "Se": 67.0}, "method": "One small cell of this glass, which a learned potential quenched from the melt. r²SCAN-D3 in the DFT code relaxed the atoms without spin, in a cell whose volume the potential had set, and HSE06 was run on the result. A gap lies between a cell's highest filled and lowest empty levels at Γ. The gap without tail states leaves about four orbitals per hundred atoms out of each band. The formation energy is from the elements' crystals, with no correction. The quench is many orders of magnitude faster than any real melt's, and the glass has no hydrogen or pores, so a deposited film may be denser or lighter. This composition may crystallise or unmix when it is really melted. In tests r²SCAN-D3 lowered the potential's resting cells by 20 to 75 meV/atom, so the potential's structures are approximate.", "check_against_measurements": "None of these values has been checked against measurements.", "atoms_in_the_cell": {"Ge": 13, "Sb": 14, "Se": 55}, "shows_crystalline_order": false, "formation_energy_ev_per_atom": -0.178, "relaxation": {"converged": true, "steps": 43, "energy_change_ev": -3.048, "largest_force_left_ev_per_angstrom": 0.053}, "structure_from_the_learned_potential": {"cubic_cell_side_angstrom": 13.69, "positions_angstrom": {"Ge": [[0.74, 0.042, 1.133], [10.337, 1.212, 3.928], [0.376, 3.057, 9.843], [4.461, 9.236, 6.957], [0.324, 6.714, 10.342], [6.607, 0.388, 3.316], [5.445, 3.635, 5.669], [6.185, 5.307, 11.503], [4.017, 6.88, 4.13], [10.819, 10.26, 6.979], [7.546, 11.025, 5.442], [8.693, 3.456, 11.391], [2.662, 9.482, 9.491]], "Sb": [[5.804, 2.073, 10.086], [12.397, 7.048, 6.567], [7.384, 13.058, 12.76], [8.944, 4.221, 5.072], [1.21, 9.503, 12.88], [11.977, 1.254, 11.821], [8.393, 11.108, 9.65], [12.836, 13.489, 6.494], [3.643, 1.648, 0.818], [9.57, 8.754, 0.597], [12.799, 3.655, 5.168], [4.65, 5.267, 1.065], [2.268, 2.141, 6.99], [12.067, 6.235, 0.469]], "Se": [[0.882, 11.68, 2.405], [2.978, 3.96, 13.282], [5.967, 12.765, 5.252], [8.23, 10.135, 3.3], [11.713, 6.147, 10.45], [6.173, 9.235, 2.663], [5.689, 13.104, 10.824], [10.481, 8.42, 5.491], [13.507, 12.712, 10.805], [7.116, 4.875, 6.806], [6.66, 10.539, 13.162], [3.94, 7.649, 8.685], [12.177, 13.401, 3.97], [5.392, 6.992, 12.948], [8.419, 5.753, 10.836], [8.836, 0.165, 2.407], [10.464, 9.571, 9.232], [9.62, 12.427, 11.539], [3.391, 11.124, 7.926], [1.499, 6.676, 12.364], [3.504, 5.055, 5.591], [11.237, 7.82, 12.218], [2.758, 6.69, 2.124], [12.149, 0.443, 0.774], [6.568, 3.082, 12.592], [11.267, 3.281, 3.066], [7.238, 9.34, 11.239], [3.314, 10.323, 11.577], [3.183, 8.937, 4.982], [2.105, 1.446, 9.475], [6.856, 9.219, 6.862], [6.347, 7.056, 3.547], [10.311, 3.092, 13.01], [4.871, 1.751, 7.033], [1.12, 5.075, 8.772], [13.441, 6.036, 4.418], [0.327, 8.952, 9.438], [11.948, 2.264, 9.202], [8.367, 2.104, 9.482], [1.694, 13.543, 5.968], [6.187, 2.805, 3.504], [12.824, 11.26, 12.429], [9.258, 1.779, 5.956], [5.258, 13.081, 1.653], [1.683, 1.746, 2.509], [4.844, 4.706, 9.707], [2.222, 0.103, 12.979], [13.2, 8.242, 1.786], [0.108, 3.125, 12.181], [9.428, 12.132, 6.449], [2.536, 10.508, 1.272], [10.955, 4.777, 6.799], [11.57, 9.924, 1.776], [13.086, 10.915, 6.738], [9.813, 6.455, 1.729]]}}, "structure_relaxed_by_dft": {"cubic_cell_side_angstrom": 13.69, "positions_angstrom": {"Ge": [[0.584, 0.057, 1.32], [10.403, 1.139, 3.844], [0.801, 3.241, 10.512], [4.442, 9.318, 7.233], [0.44, 6.845, 10.878], [6.817, 0.263, 3.27], [5.558, 3.508, 5.525], [6.152, 5.243, 11.228], [4.359, 6.897, 4.207], [10.915, 10.065, 6.752], [7.504, 11.0, 5.322], [8.496, 3.16, 11.481], [2.794, 9.538, 9.883]], "Sb": [[5.67, 2.017, 9.738], [12.598, 6.764, 5.891], [6.927, 13.317, 13.062], [9.024, 4.232, 4.675], [0.797, 9.852, 13.204], [11.804, 1.291, 11.91], [8.591, 11.384, 9.436], [12.867, 13.303, 7.737], [3.404, 1.972, 1.209], [8.749, 7.869, 0.076], [12.978, 3.287, 4.498], [4.849, 5.395, 0.906], [1.932, 2.447, 7.579], [12.07, 6.52, 0.812]], "Se": [[0.576, 11.808, 2.748], [2.894, 4.105, 13.516], [6.073, 12.869, 5.278], [8.286, 10.108, 3.255], [11.879, 6.163, 10.646], [6.574, 8.772, 2.391], [5.231, 13.204, 11.276], [10.682, 8.306, 5.154], [0.126, 12.849, 10.21], [7.188, 4.941, 6.453], [7.383, 10.652, 13.109], [4.304, 7.843, 9.09], [12.435, 0.342, 4.583], [5.171, 6.948, 12.536], [8.508, 5.528, 11.102], [8.997, 13.553, 2.43], [9.963, 9.281, 8.792], [10.191, 12.155, 11.401], [3.229, 11.137, 8.15], [1.091, 7.217, 13.157], [3.598, 4.766, 4.989], [11.176, 7.871, 12.206], [3.426, 7.225, 2.054], [12.136, 13.471, 0.346], [6.219, 3.069, 12.38], [11.181, 3.106, 2.667], [6.992, 9.904, 10.938], [3.147, 10.318, 12.047], [3.269, 8.741, 5.258], [2.527, 1.64, 10.015], [6.811, 9.507, 7.061], [6.729, 6.956, 3.998], [9.867, 2.498, 13.23], [4.82, 1.785, 6.939], [1.952, 5.263, 10.02], [13.447, 5.933, 3.581], [0.544, 8.799, 9.541], [13.044, 2.773, 8.707], [8.406, 1.885, 9.53], [1.432, 0.144, 6.562], [6.351, 2.66, 3.363], [12.206, 11.175, 10.603], [9.156, 1.876, 5.726], [5.495, 12.941, 1.597], [1.255, 1.89, 2.727], [5.231, 4.644, 9.194], [2.3, 0.157, 13.398], [12.25, 8.926, 1.796], [13.548, 3.114, 12.634], [9.619, 11.91, 5.969], [2.141, 10.431, 1.675], [11.149, 4.585, 6.332], [10.392, 9.875, 0.64], [13.151, 10.82, 6.809], [9.591, 6.179, 1.748]]}}, "run_times": ["a learned potential's quench at 0.5 K/ps in LAMMPS, 4 melts to a run, 4 runs (400 atoms): 5,099 to 5,782 s each on 4 vCPUs (AMD EPYC, Intel Xeon).", "a learned potential's quench of 6 small cells in LAMMPS (81 atoms): 188 s on 4 vCPUs (AMD EPYC).", "r²SCAN-D3 relaxation, 6 runs (81 to 82 atoms): 154 to 469 s each on 16 vCPUs (AMD EPYC, Intel Xeon).", "r²SCAN-D3 single point, 6 runs (81 to 82 atoms): 14 to 42 s each on 16 vCPUs (Intel Xeon).", "HSE06 single point, 6 runs (81 to 82 atoms): 44 to 81 s each on 16 vCPUs (Intel Xeon)."]}